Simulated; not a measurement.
{"subject": "Segregation of Tl to the Σ5 (310)[001] symmetric tilt boundary of Au (fcc)", "series": ["Guests at the Σ5 (310)[001] symmetric tilt boundary of Au (fcc), in which the guest changes", "Tl at the grain boundaries of Au (fcc), in which the boundary changes", "Tl at the Σ5 (310)[001] symmetric tilt boundary of fcc metals, in which the host changes"], "method": "Plane-wave PAW r²SCAN, at a cutoff of 420 eV, with no spin–orbit coupling, zero-point energy or entropy. The periodic cell has 74 sites and one guest for every 0.54 nm² of the boundary, 7.7 Å from its images. Its size is fixed, and its second boundary, whose atoms are held, is 12.4 Å away. The learned potential PET-MAD proposed forms at the boundary from 40 starts. r²SCAN relaxed 7 of those forms, mostly the likeliest to be lowest. The perfect crystal, in a cell of 108 sites, was searched likewise. The starts had the guest both on sites and in holes, and an atom that it replaces goes to the perfect crystal. The boundary has more symmetry than the whole cell, so some of the forms that were relaxed may be near copies. Only the lowest of any that match is listed. A guest beside a vacancy wasn't tried, and a large one may lie lower there. Relaxations ran to 0.015 eV/Å, looser than the program's default, on 6 k-points with a Gaussian smearing of 0.25 eV. Each energy is a single point on 43 k-points, at a smearing of 0.15 eV, with a search for lower electronic states, extrapolated to no smearing. In those the program solves a few k-points and interpolates to the rest, which isn't its default, and the search's trials take a coarser mesh. The other cells' meshes are about as dense. The other methods are such single points on r²SCAN's lowest structures, scaled to their own volume of Au: PBEsol (330 eV, lengths × 0.9893) and RPBE (330 eV, lengths × 1.0183). Neighbours are an element's atoms up to 1.25 times as far as its nearest. A segregation energy is a form's energy less that of the guest's lowest form in the perfect crystal, so a negative one means that the boundary binds it. Whether the guest would dissolve or precipitate isn't tested.", "known_errors": "In our tests on 14 cases in metals, twice the area moved the lowest segregation energy by 0.04 eV on average (6% of the mean size, and at most 0.20 eV), and the change in the work of separation by 0.05 eV on average (5% of the mean size, and at most 0.39 eV). Harder searches on other potentials found a form over 0.05 eV lower, in the bulk or at the boundary, in none of 40 random cases, and on the faces in 1 of 40.", "lab_check": "This sort missed its lab check, of segregation energies in metals. Differences between guests' enthalpies in one metal were off by 0.43 eV, or 139% of their measured size. The median of three of our higher-energy boundaries stood for a polycrystal. Ours is the lowest site's energy at 0 K, while a measurement is made hot, and averages over many sites.", "clean_boundary": {"method": "r²SCAN", "crystal": "fcc", "sigma": 5, "disorientation_deg": 36.87, "energy_J_m2": 0.393, "excess_volume_A": 0.33, "work_of_separation_J_m2": 1.78, "roomiest_hole_radius_A": 2.22, "roomiest_hole_radius_in_the_bulk_A": 2.06, "repeat_in_coincidence_cells": 2, "found_by": "A search of 6,749 trials on interatomic potentials, ranked by the learned PET-MAD, varied the grains' slide, the boundary's number of atoms and its repeat, at the crystal's composition. r²SCAN relaxed the lowest candidates, and this is the lowest of those that ended soundly, or the simplest that ties with it. Another form lies within 3% of its energy."}, "in_the_perfect_crystal": [{"form": "in place of Au", "r²SCAN": {"site_without_the_guest": {"neighbours": "12 Au at a mean 2.92 Å", "Voronoi_volume_A3": 17.5}, "guest_to_neighbours_A": {"Au": [2.96, 2.96, 2.97, 2.97, 2.97, 2.97, 2.97, 2.97, 2.97, 2.97, 2.97, 2.97]}, "guest_Voronoi_volume_A3": 18.4, "largest_move_of_the_host_A": 0.05, "guest_Bader_charge_e": 0.54}}], "at_the_boundary": [{"form": "in place of Au, 1.4 Å from the plane", "r²SCAN": {"site_without_the_guest": {"neighbours": "11 Au at a mean 2.94 Å", "Voronoi_volume_A3": 19.0}, "guest_off_that_site_A": 0.62, "guest_to_neighbours_A": {"Au": [2.92, 2.94, 2.96, 2.96, 2.98, 2.99, 2.99, 3.38, 3.4, 3.41, 3.48, 3.49, 3.53]}, "guest_Voronoi_volume_A3": 21.7, "largest_move_of_the_host_A": 1.26, "guest_Bader_charge_e": 0.55, "segregation_energy_eV": -0.76}}, {"form": "in place of Au, 0.4 Å from the plane (the roomiest site)", "r²SCAN": {"site_without_the_guest": {"neighbours": "10 Au at a mean 2.99 Å", "Voronoi_volume_A3": 20.1}, "guest_to_neighbours_A": {"Au": [2.93, 2.94, 2.95, 2.95, 2.96, 2.98, 3.03, 3.38, 3.41, 3.43, 3.44, 3.45, 3.46]}, "guest_Voronoi_volume_A3": 21.7, "largest_move_of_the_host_A": 0.18, "guest_Bader_charge_e": 0.55, "segregation_energy_eV": -0.75}}, {"form": "in place of Au, 1.3 Å from the plane", "r²SCAN": {"site_without_the_guest": {"neighbours": "10 Au at a mean 2.87 Å", "Voronoi_volume_A3": 18.7}, "guest_off_that_site_A": 0.45, "guest_to_neighbours_A": {"Au": [2.72, 2.84, 2.84, 3.0, 3.02, 3.14, 3.15, 3.17, 3.18, 3.33]}, "guest_Voronoi_volume_A3": 21.2, "largest_move_of_the_host_A": 0.59, "guest_Bader_charge_e": 0.56, "segregation_energy_eV": -0.52}}, {"form": "in place of Au, 0.4 Å from the plane", "r²SCAN": {"site_without_the_guest": {"neighbours": "10 Au at a mean 2.88 Å", "Voronoi_volume_A3": 18.1}, "guest_off_that_site_A": 0.67, "guest_to_neighbours_A": {"Au": [2.77, 2.77, 2.9, 2.91, 2.91, 2.92, 3.0, 3.04, 3.43]}, "guest_Voronoi_volume_A3": 20.8, "largest_move_of_the_host_A": 0.95, "guest_Bader_charge_e": 0.54, "segregation_energy_eV": -0.49}}, {"form": "in place of Au, 2.9 Å from the plane (the tightest site)", "r²SCAN": {"site_without_the_guest": {"neighbours": "10 Au at a mean 2.82 Å", "Voronoi_volume_A3": 17.2}, "guest_to_neighbours_A": {"Au": [2.76, 2.76, 2.84, 2.85, 2.86, 2.86, 2.96, 2.96, 2.98, 2.99]}, "guest_Voronoi_volume_A3": 18.2, "largest_move_of_the_host_A": 0.51, "guest_Bader_charge_e": 0.55, "segregation_energy_eV": -0.07}}], "lowest_form": {"segregation_energy_eV": {"r²SCAN": -0.76, "PBEsol": -0.78, "RPBE": -0.72}, "agreement": "The methods agree on the sign. In r²SCAN, PBEsol and RPBE the boundary binds the guest. They span 0.06 eV, or 8% of the largest."}, "cohesion": {"method": "The cell is parted at the weakest cut that was found for the clean boundary (others may be as weak) by 13 Å of vacuum, with a dipole correction, and relaxed. The change in the work of separation is the guest's energy on the faces less that in its lowest form at the boundary (Rice and Wang's measure), so a positive one strengthens it and a negative one embrittles it. This is ideal brittle parting, with no plasticity, and it matters only as far as the guest gathers there. r²SCAN relaxed 7 of the potential's forms on the faces.", "lab_check": "This sort passed its lab check, of the sign of a guest's effect on cohesion in metals. Most of those measurements are loose, and the size of the change is unchecked.", "with_the_guest_in_its_lowest_form_on_or_just_under_either_face": {"form": "added, 0.8 Å beyond the outermost plane of a face", "r²SCAN": {"guest_to_neighbours_A": {"Au": [3.1, 3.12, 3.13, 3.13, 3.14, 3.26]}, "largest_move_of_the_host_A": 0.11, "guest_Bader_charge_e": 0.48, "change_in_work_function_eV": -0.6, "segregation_energy_eV": -1.43}, "change_in_work_of_separation_eV_per_guest": {"r²SCAN": -0.67, "PBEsol": -0.64, "RPBE": -0.58}, "at_this_coverage": {"r²SCAN": {"J_m2": -0.2, "percent_of_the_clean_work": -11.2}}, "agreement": "The methods agree on the sign. In r²SCAN, PBEsol and RPBE it lowers the work of separation of the boundary. They span 0.09 eV, or 13% of the largest."}, "with_the_guest_left_where_that_cut_finds_it": "That cut misses the guest, which stays 3.1 Å under a face."}, "structure": {"about": "The lowest form at the boundary, relaxed in r²SCAN, in Å, from the guest outwards. The boundary is normal to z.", "cell": [[4.124, 6.521, 0.0], [-4.124, 6.521, 0.0], [0.0, 0.0, 24.782]], "atoms": "Tl 0.00 0.00 0.00; Au -2.03 1.60 -1.35; Au 2.05 1.60 -1.35; Au 2.01 -2.16 -0.07; Au -2.00 -2.18 -0.08; Au 1.55 2.10 1.43; Au 0.01 -2.18 2.04; Au -1.54 2.11 1.44; Au 0.01 0.97 -3.24; Au -2.07 -0.34 2.67; Au 2.09 -0.34 2.67; Au -2.04 -0.98 -2.64; Au 2.06 -0.98 -2.64; Au 0.01 -2.91 -2.00; Au 0.01 1.47 3.58; Au 0.01 3.54 -1.90; Au 0.01 -4.43 0.45; Au 0.01 -1.11 4.67; Au 0.01 -1.64 -4.57; Au 0.01 4.54 1.79; Au -2.04 2.93 -3.92; Au 2.07 2.92 -3.92; Au -2.08 -2.99 3.88; Au 2.10 -3.00 3.89; Au -2.04 0.30 -5.21; Au 2.07 0.30 -5.21; Au -2.12 0.93 5.31; Au 2.14 0.93 5.32; Au 0.01 -4.94 3.23; Au 0.01 6.12 -0.68; Au 0.01 2.27 -5.88; Au 0.01 -5.58 -3.28; Au 0.02 2.91 5.96; Au 0.01 4.85 -4.59; Au 0.01 -3.65 5.92; Au -2.05 -1.69 6.56; Au 2.07 -1.69 6.56; Au 0.01 5.46 4.60; Au 0.02 -0.38 -7.15; Au 0.02 0.30 7.20; Au 0.02 -4.27 -5.85; Au -2.06 -2.32 -6.54; Au 2.09 -2.32 -6.53; Au -2.06 1.58 -7.76; Au 2.10 1.57 -7.76; Au -2.04 2.25 7.90; Au 2.07 2.25 7.91; Au 0.01 -2.31 8.54; Au 0.02 -3.03 -8.43; Au 0.02 3.56 -8.61; Au -1.97 -0.36 9.16; Au 2.01 -0.36 9.15; Au -2.14 -0.96 -9.08; Au 2.17 -0.97 -9.08; Au 0.02 6.16 -7.18; Au 0.01 4.17 8.51; Au 0.01 -6.27 7.25; Au 0.02 0.97 -9.69; Au 0.02 1.60 9.90; Au -2.20 2.59 -10.35; Au 2.24 2.60 -10.34; Au 0.02 -4.86 9.76; Au 0.01 -1.52 -10.80; Au 2.11 -2.97 10.55; Au -2.08 -2.97 10.56; Au 0.02 -1.01 11.22; Au -2.06 0.87 11.85; Au 2.10 0.87 11.85; Au -2.60 -1.61 -11.75; Au 0.01 -6.01 -10.57; Au 2.63 -1.61 -11.76; Au 0.02 5.62 10.87; Au 0.02 2.52 -12.14; Au 0.02 -3.74 12.33"}, "run_times": ["relaxations with the learned potential PET-MAD, which propose the guest's sites, 3 runs (74 to 108 atoms): 85 to 150 s each on 16 vCPUs (AMD EPYC, Intel Xeon).", "r²SCAN relaxation, 28 runs (74 to 109 atoms): 84 to 436 s each on 8 vCPUs (AMD EPYC).", "r²SCAN single point, with a search for lower electronic states, in the DFT code, 2 runs (108 atoms): 35 to 43 s each on one H200.", "PBEsol stresses of the perfect crystal, for its lattice, in the DFT code (1 atoms): 5 s on 16 vCPUs (AMD EPYC).", "PBEsol single point, with a search for lower electronic states, in the DFT code, 2 runs (108 atoms): 17 to 21 s each on one H200.", "RPBE stresses of the perfect crystal, for its lattice, in the DFT code (1 atoms): 8 s on 16 vCPUs (AMD EPYC).", "RPBE single point, with a search for lower electronic states, in the DFT code (108 atoms): 15 s on one H200.", "RPBE single point, with a search for lower electronic states, in the DFT code (108 atoms): 17 s on one H100.", "r²SCAN single point, with a search for lower electronic states, in the DFT code, 12 runs (74 to 75 atoms): 434 to 948 s each on 8 vCPUs (AMD EPYC).", "PBEsol single point, with a search for lower electronic states, in the DFT code, 5 runs (74 to 75 atoms): 197 to 446 s each on 8 vCPUs (AMD EPYC).", "RPBE single point, with a search for lower electronic states, in the DFT code, 5 runs (74 to 75 atoms): 201 to 508 s each on 8 vCPUs (AMD EPYC)."]}